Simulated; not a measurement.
{"formula": "MgRuGa2", "space_group": "P2_1/c", "property": "orbital make-up of the electronic states", "method": {"name": "r²SCAN, with Löwdin's projections of the states", "program": "our DFT code", "known_error": "In our tests on 61 crystals, our DFT code and VASP agreed within 0.05 eV on a centre and 1 point on a share nine times in ten, but another choice of orbitals often changes a share by 10 to 60% of itself, and typically moves a centre by 0.1 eV, or by 0.3 for an early metal's d and 0.7 for a metal's p."}, "notes": ["Our DFT code projects the states on free atoms' orbitals, made orthogonal by Löwdin's method, and our own script averages over energy, so counts and shares are approximate.", "A shell's centre is the mean energy of the middle 80% of its filled states, over all its element's atoms, and its marks are the means around their 10% and 90% points. Its count includes its share of the bonds, so a formally empty shell has one too.", "Energies are from the Fermi level, and states are counted down to −12 eV, or −17 for Ga 4s and Ga 4p. A shell may have gaps between its marks, so its centre is a mean and needn't be a level. Weight in a distant band can pull a mark far out, and the centre too.", "Densities of states are of both spins, and are converged to about 5%, except beside narrow peaks and in dips. Those at the Fermi level are averaged over about 0.1 eV, so beside a steep edge they take in its tail.", "The rest of the states lies in shells that aren't named, such as most elements' outer s, or in no orbital, as between the atoms. Most metals' empty p shells aren't projected on, so their neighbours' counts and shares take in part of that weight."], "values": {"filled_shells": {"Ru 4d": {"electrons_per_atom": 7.7, "centre_eV": -2.23, "lower_mark_eV": -4.5, "upper_mark_eV": -0.8}, "Ga 4s": {"electrons_per_atom": 1.1, "centre_eV": -6.75, "lower_mark_eV": -9.4, "upper_mark_eV": -2.6}, "Ga 4p": {"electrons_per_atom": 2.3, "centre_eV": -3.5, "lower_mark_eV": -7.6, "upper_mark_eV": -0.7}}, "states_at_the_fermi_level_per_eV_per_atom": 0.27, "mean_states_per_eV_per_atom_in_ranges_from_the_fermi_level": {"−1.5 to 0 eV": 0.52, "−0.3 to 0 eV": 0.39, "0 to 0.3 eV": 0.32, "0 to 1.5 eV": 0.29}, "shares_at_the_fermi_level_percent": {"Ru 4d": 43, "Ga 4p": 42, "Ga 4s": 4, "the rest": 11}, "states_at_the_fermi_level_per_eV_per_atom_of_its_element": {"Ru 4d": 0.47, "Ga 4s": 0.024, "Ga 4p": 0.22}}, "structure": {"cell": {"a": 5.272, "b": 7.419, "c": 8.318, "beta": 125.97}, "sites": [["Mg", "4e", 0.1859, 0.0463, 0.3004], ["Ru", "4e", 0.3017, 0.1037, 0.6948], ["Ga", "4e", 0.2115, 0.7201, 0.0823], ["Ga", "4e", 0.3894, 0.1409, 0.0274]], "relaxed_in": "r²SCAN", "starting_structure": "a guess, made by putting other elements into another crystal's structure, and relaxing or resizing it with learned potentials"}, "ground_state": {"method": "r²SCAN", "program": "our DFT code", "energy_above_hull_meV_per_atom": 0, "magnetic_order": "none"}, "notes_on_the_results": {"notes": ["Within 1.5 eV of the Fermi level the density of states, per eV and atom and averaged over about 0.1 eV, is highest (1.01) at the lower end of that range. Within 1.5 eV of the Fermi level it is lowest (0.077) at +0.80 eV."]}, "run_times": {"this_property": ["Our DFT code, r²SCAN single point with density of states (16 atoms, 210 k-points, 1,170-point k-mesh for the density of states): 76 s on 16 vCPUs (AMD EPYC)."]}}